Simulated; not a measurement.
{"formula": "RaEuCl4", "space_group": "P4/mmm", "property": "effective masses", "method": {"name": "r²SCAN+rVV10 without spin–orbit coupling or phonons, as the bare bands' conductivity masses, averaged over each edge's carriers at 300 K", "program": "The DFT code and BoltzTraP2 26.3.1"}, "notes": ["A carrier's mass is the harmonic mean over directions.", "The distance to the next band is the least at one k-point, among the states within 0.1 eV of the edge.", "A density-of-states mass is that of one band with both spins which would hold as many carriers.", "Spin–orbit coupling on its heavy atoms can change the masses markedly.", "The moments are held in their order, which a real crystal may have lost at 300 K. Another order, even of nearly the same energy, can halve or double a heavy mass.", "Values are capped at 50 mₑ. A heavier mass is only rough, and the interpolation's noise can make it far too light.", "r²SCAN+rVV10 puts europium's filled 4f states too high, so the holes here may be theirs where a real crystal's aren't.", "The remaining notes are on the crystal's structure and ground state.", "Nearly all the compounds of Ra from which the hull is built are copies of like elements' compounds, so a missing competing phase is likelier than usual.", "r²SCAN can make the volume of a compound of divalent Eu 5% too small.", "r²SCAN puts europium's filled 4f states too high, so the real gap may be much wider than r²SCAN's.", "With spin–orbit coupling a gap in r²SCAN+rVV10 is usually too narrow, so it needn't be nearer the real one than the gap without.", "r²SCAN+rVV10 can choose the wrong magnetic order, or give one to a crystal that really has none."], "caution": "Some of these results are doubtful; see the notes after them.", "values": {"electron_mass_mₑ": 0.49, "electron_masses_by_direction_mₑ": {"in the ab plane": 0.48, "along c": 0.53}, "electron_density_of_states_mass_mₑ": 0.31, "effective_density_of_conduction_states_at_300_K_per_cm3": 4.2e+18, "conduction_bottom_at": "Γ", "distance_to_the_next_conduction_band_of_its_spin_eV": 0.75, "distance_to_the_conduction_bottom_of_the_other_spin_eV": 0.25, "hole_mass_mₑ": "over 50", "hole_masses_by_direction_mₑ": {"in the ab plane": "over 50", "along c": "over 50"}, "hole_density_of_states_mass_mₑ": 17, "effective_density_of_valence_states_at_300_K_per_cm3": 1.8e+21, "valence_top_at": "M", "distance_to_the_next_valence_band_of_its_spin_eV": 0.01, "distance_to_the_valence_top_of_the_other_spin_eV": "over 3"}, "structure": {"cell": {"a": 5.055, "c": 7.278}, "sites": [["Ra", "1a", 0, 0, 0], ["Eu", "1d", 0.5, 0.5, 0.5], ["Cl", "4i", 0, 0.5, 0.2681]], "relaxed_in": "r²SCAN+rVV10", "starting_structure": "a guess, made by putting other elements into another crystal's structure, with its cell estimated from like compounds, by learned potentials and a fit to DFT's volumes"}, "ground_state": {"method": "r²SCAN+rVV10", "program": "dft", "energy_above_hull_meV_per_atom": 42, "magnetic_order": "ferromagnetic", "kind_of_order_is_decided_in_this_method": false}, "notes_on_the_results": {"notes": ["Holes, whose edge lies at M: 66 mₑ in the ab plane and 680 along c, with a harmonic mean of 94. Their density-of-states mass, that of one band with both spins which would hold as many carriers as all their valleys do, is 17.4 mₑ. At the edge's own wavevector, the next band of its spin lies 0.09 eV lower. Among the states within 0.1 eV of the edge, that vertical distance falls to about 0.01 eV. The other spin's edge lies about 4.07 eV lower.", "The gap of these bands, 1.19 eV, is well under HSE06's, 3.46, so their edges may be other states than the real ones, or have other shapes.", "The remaining notes are on the crystal's structure and ground state.", "The magnetic order is undecided, since the lowest states are too close to rank with confidence.", "The gap depends on the order: in r²SCAN+rVV10 and on the same k-points, another state, with opposed spins and no net moment, has a gap that is 0.10 eV wider."], "on_the_method": {"known_error": "We have no test on magnets or on bands as narrow as its holes', whose masses depend strongly on the functional, and whose real carriers often hop as small polarons."}}, "run_times": {"this_property": ["r²SCAN+rVV10 single point with band energies, 5 runs (6 atoms, 256 k-points, spin-polarised): from 24 s (bands at 75 k-points) to 69 s (bands at 320 k-points) on 16 vCPUs (Intel Xeon), summing to 3.3 min.", "r²SCAN+rVV10 single point with band energies (6 atoms, 256 k-points, bands at 19 k-points, spin-polarised): 67 s on 4 vCPUs (Intel Xeon).", "BoltzTraP2, band interpolation and Boltzmann transport (6 atoms, 9 bands, 173 irreducible k-points): 10 s on 4 vCPUs (AMD EPYC).", "Together these used 58 vCPU-minutes."]}}